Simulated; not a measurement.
{"property": "how strain changes a point defect's energies", "host": "polar Hf0.5Zr0.5O2 with its cations ordered", "formula": "HfZrO4", "defect": "C on a site of O paired with La on a site of Hf", "symbol": "C_O–La_Hf", "method": "Plane-wave PAW DFT, in a supercell of 144 sites with one k-point away from Γ, Gaussian smearing of 0.01 eV and no symmetry, at 0 K and without vibrations, dispersion or spin–orbit coupling. Each charge starts from its own lowest site, structure and spin, which a search of many sites, rebonded shapes and random moves had found in r²SCAN and HSE06, without strain and with an older build. HSE06 relaxed the atoms to 0.005 eV/Å without strain, and to 0.01 at each strain of the series. DD-r²SCAN and r²SCAN each moved the atoms again, without strain. Each method has its own lattice and elastic constants, and its cutoff's middle is 510 eV in HSE06, 570 eV in DD-r²SCAN and 570 eV in r²SCAN. DD-r²SCAN is a dielectric-dependent global hybrid on r²SCAN, whose 20.5% of exact exchange is the inverse of r²SCAN's optical permittivity. Each relaxed cell was searched for lower electronic states. A strained one starts from the unstrained structure and magnetic order, so another form may come lower under strain. Dipoles come from the stress less the perfect supercell's, averaged over the defect's own symmetry. Charged formation energies have Kumagai and Oba's correction, with r²SCAN's static permittivity and its slope in the strain. Their dipoles take the band edge's own slope, in place of the program's estimated offset.", "known_error": "Against measurements, and as a share of their mean size, HSE06 missed the volumes of 12 dopants in Si, Ge, GaAs and diamond by 20% on average, the pressure shifts of 16 levels in Si, Ge, GaAs and InP by 19%, and the traceless dipoles of 6 defects in Si and diamond by 26%, with every clear sign right. Most of those levels' shifts are largely the band's own. No other host was checked, and so no oxide or nitride.", "definitions": "Strain and stress are positive in tension. The conventional cell's a lies along x and its b in the plane of x and y, and tensors are listed as xx, yy, zz, yz, xz and xy. The elastic dipole is minus the formation energy's slope in the strain, with the atoms' chemical potentials fixed. The relaxation volume is that energy's slope in the pressure, where 1 Å³ is 6.24 meV/GPa. It's the crystal's change of volume at a fixed number of sites. An atom's listed neighbours are only its nearest, and may leave out bonds that are over about a tenth longer. A charged defect's values depend on where its electrons go, and have the Fermi level tied to the valence band's top unless they name the conduction band. Where a strain splits either edge, dipoles and slopes take its mean, while the series takes the highest valence state and the lowest conduction one. Under biaxial strain the crystal is a film on the named plane with a free face, and under uniaxial stress a bar along the named direction with free sides, both by linear elasticity. The values hold only for the printed form and its copies under the host's symmetry. Any form on an unlike site or along an unlike bond wasn't strained, though it can lie close in energy and have slopes of the other sign.", "notes": ["At the charge -3: In the search this pair lay above its separated parts at every Fermi level, so it isn't bound, and would last only while they can't move.", "By the search it can also take the charge +5, at which it wasn't strained."], "host_crystal": {"space_group": "Pc", "a_b_c_Å": {"HSE06": [5.256, 5.046, 5.072], "DD-r²SCAN": [5.242, 5.034, 5.059], "r²SCAN": [5.265, 5.051, 5.078]}, "β_in_HSE06_degrees": 90.2, "volume_per_atom_Å3": {"HSE06": 11.21, "DD-r²SCAN": 11.13, "r²SCAN": 11.25}, "bulk_modulus_GPa": {"HSE06": 215, "DD-r²SCAN": 227, "r²SCAN": 214}, "elastic_constants_in_HSE06_GPa": {"C11": 370, "C12": 141, "C13": 105, "C22": 415, "C23": 132, "C25": 3, "C33": 406, "C35": 3, "C44": 95, "C46": -2, "C55": 88, "C66": 130}, "band_gap_eV": {"HSE06": 5.63, "DD-r²SCAN": 6.36, "r²SCAN": 4.47}, "gap_under_pressure_meV_per_GPa": {"HSE06": 10.9, "DD-r²SCAN": 13.5, "r²SCAN": 13.0}, "dipole_to_add_per_unit_charge_for_the_conduction_band_in_HSE06_eV": [-0.3, 3.6, 4.3, 0.0, 0.6, 0.0]}, "states": [{"charge": 1, "net_spin_μB": 0, "structure_in_HSE06": {"point_group_within_0.1_Å": "1", "in_words": "One La has 6 O at 2.28 to 2.44 Å, 1 C at 2.77 Å and 1 O at 2.81 Å, and lies 0.28 Å from a site of Hf, which in the perfect crystal has 7 neighbours at a mean 2.15 Å. One C lies between the sites, with 2 O at 1.47 to 1.48 Å and 1 Zr at 2.15 Å. A site of O, which in the perfect crystal has 4 neighbours at a mean 2.19 Å, is empty, with 1 La at 1.88 Å, 1 Hf at 2.38 Å, 1 Zr at 2.42 Å and 1 Zr at 2.69 Å from its middle. The host's other largest moves are Zr by 0.58 Å, O by 0.46 Å, O by 0.37 Å and O by 0.37 Å.", "nearest_atoms_Å": ["C -0.56 -0.73 0.82", "La 0.89 0.86 -0.93", "O -1.04 -2.13 0.79", "O -0.59 -0.29 2.23", "Zr 1.14 -1.72 1.67", "O 0.08 2.70 -2.00", "Zr -2.12 0.95 1.34", "O 1.67 1.91 1.00", "Hf -1.74 -1.51 -1.21", "O -0.69 -0.23 -2.41", "O 2.45 -0.55 0.29", "O 2.17 -0.58 -2.42", "O 2.81 1.97 -1.94", "O -0.95 2.40 0.52"]}, "Bader_charges_and_volumes_in_HSE06": "La +2.18 e and 16.6 Å³; C -0.10 e and 9.6 Å³; the perfect host's Hf +2.78 e and 9.7 Å³; the perfect host's O -1.38 e and 11.9 Å³; the perfect host's Zr +2.74 e and 9.8 Å³", "elastic_dipole_eV": {"HSE06": [33.2, 18.3, 16.3, 1.9, 8.8, -2.4], "DD-r²SCAN": [34.4, 19.1, 16.3, 1.9, 8.9, -3.1], "r²SCAN": [32.9, 18.4, 15.8, 1.8, 8.4, -2.9]}, "relaxation_volume_Å3": {"HSE06": 17.2, "DD-r²SCAN": 16.6, "r²SCAN": 16.9}, "relaxation_volume_with_the_Fermi_level_at_the_conduction_band_Å3": {"HSE06": 18.9, "DD-r²SCAN": 18.7, "r²SCAN": 19.0}, "slopes_of_the_formation_energy": {"meV_per_%_of_biaxial_strain": {"(0 0 1)": {"HSE06": -419, "DD-r²SCAN": -437, "r²SCAN": -418}}, "meV_per_%_of_strain_under_uniaxial_stress": {"[1 0 0]": {"HSE06": -253, "DD-r²SCAN": -260, "r²SCAN": -249}}}}, {"charge": -1, "net_spin_μB": 0, "structure_in_HSE06": {"point_group_within_0.1_Å": "1", "in_words": "One La has 6 O at 2.29 to 2.48 Å, 1 C at 2.47 Å and 1 O at 2.80 Å, and lies 0.28 Å from a site of Hf, which in the perfect crystal has 7 neighbours at a mean 2.15 Å. One C has 1 O at 1.53 Å, 1 Zr at 2.11 Å and 1 Hf at 2.12 Å, and lies 0.71 Å from a site of O, which in the perfect crystal has 4 neighbours at a mean 2.19 Å. The host's other largest moves are O by 0.37 Å, O by 0.36 Å and Zr by 0.32 Å.", "nearest_atoms_Å": ["C -0.69 -0.80 0.63", "La 0.69 0.81 -0.63", "O -1.24 -2.16 1.08", "Zr 0.79 -1.60 1.91", "Hf -1.87 -1.51 -0.99", "O -0.07 2.71 -1.67", "O 1.49 1.88 1.34", "O -0.82 -0.24 -2.21", "O 2.28 -0.54 0.60", "O 2.01 -0.62 -2.12", "O 2.65 1.95 -1.63", "O -1.11 2.37 0.86"]}, "Bader_charges_and_volumes_in_HSE06": "La +2.14 e and 16.4 Å³; C -1.01 e and 11.6 Å³", "elastic_dipole_eV": {"HSE06": [18.8, 18.8, 30.1, 1.4, 6.5, -1.6], "DD-r²SCAN": [20.6, 20.3, 31.6, 1.4, 6.7, -1.6], "r²SCAN": [19.4, 19.3, 30.3, 1.3, 6.4, -1.7]}, "relaxation_volume_Å3": {"HSE06": 16.8, "DD-r²SCAN": 17.1, "r²SCAN": 17.2}, "relaxation_volume_with_the_Fermi_level_at_the_conduction_band_Å3": {"HSE06": 15.0, "DD-r²SCAN": 15.0, "r²SCAN": 15.2}, "slopes_of_the_formation_energy": {"meV_per_%_of_biaxial_strain": {"(0 0 1)": {"HSE06": -200, "DD-r²SCAN": -218, "r²SCAN": -205}}, "meV_per_%_of_strain_under_uniaxial_stress": {"[1 0 0]": {"HSE06": -85, "DD-r²SCAN": -91, "r²SCAN": -86}}}}, {"charge": -3, "net_spin_μB": 0, "structure_in_HSE06": {"point_group_within_0.1_Å": "1", "in_words": "One C has 2 Zr at 2.07 to 2.11 Å, 1 Hf at 2.07 Å and 1 La at 2.40 Å, and lies on a site of O, which in the perfect crystal has 4 neighbours at a mean 2.19 Å. One La has 6 O at 2.27 to 2.45 Å and 1 C at 2.40 Å, and lies on a site of Hf, which in the perfect crystal has 7 neighbours at a mean 2.15 Å. The host's other largest moves are O by 0.32 Å.", "nearest_atoms_Å": ["C 0.66 0.75 0.66", "La -0.67 -0.74 -0.66", "Zr 1.67 -0.62 1.84", "Hf 2.00 1.60 -0.68", "Zr -0.86 1.65 1.81", "O -1.56 -2.62 -1.58", "O -2.18 0.42 0.65", "O 0.05 -1.84 1.34", "O 1.25 -1.83 -1.62", "O 0.58 0.77 -2.12", "O -2.29 0.45 -2.06"]}, "Bader_charges_and_volumes_in_HSE06": "C -1.84 e and 14.3 Å³; La +2.09 e and 16.1 Å³", "elastic_dipole_eV": {"HSE06": [23.0, 40.7, 37.9, 3.3, 0.5, 2.5], "DD-r²SCAN": [25.3, 43.0, 40.0, 3.3, 0.3, 2.7], "r²SCAN": [23.7, 40.5, 38.3, 3.2, 0.2, 2.6]}, "relaxation_volume_Å3": {"HSE06": 24.6, "DD-r²SCAN": 25.1, "r²SCAN": 25.2}, "relaxation_volume_with_the_Fermi_level_at_the_conduction_band_Å3": {"HSE06": 19.4, "DD-r²SCAN": 18.7, "r²SCAN": 18.9}, "slopes_of_the_formation_energy": {"meV_per_%_of_biaxial_strain": {"(0 0 1)": {"HSE06": -416, "DD-r²SCAN": -443, "r²SCAN": -412}}, "meV_per_%_of_strain_under_uniaxial_stress": {"[1 0 0]": {"HSE06": -50, "DD-r²SCAN": -54, "r²SCAN": -49}}}}], "levels": [{"transition": "(+1/-1)", "above_the_valence_band_eV": {"HSE06": 3.22, "DD-r²SCAN": 3.54, "r²SCAN": 2.36}, "growth_of_its_distance_from_the_valence_band_meV_per_GPa": {"HSE06": -1, "DD-r²SCAN": 2, "r²SCAN": 1}, "growth_of_its_distance_from_the_conduction_band_meV_per_GPa": {"HSE06": 12, "DD-r²SCAN": 12, "r²SCAN": 12}}, {"transition": "(-1/-3)", "notes": ["These charges' lowest forms are different centres, on unlike sites, along unlike axes or with their parts exchanged. So this level and its shifts hold only if the defect can move from one to the other."], "above_the_valence_band_eV": {"HSE06": 3.76, "DD-r²SCAN": 4.15, "r²SCAN": 2.93}, "growth_of_its_distance_from_the_valence_band_meV_per_GPa": {"HSE06": 24, "DD-r²SCAN": 25, "r²SCAN": 25}, "growth_of_its_distance_from_the_conduction_band_meV_per_GPa": {"HSE06": -14, "DD-r²SCAN": -11, "r²SCAN": -12}}], "agreement_of_the_methods": "Each of the defect's volumes and slopes has 3 methods. Of the 15 that aren't close to zero, they agree on every sign, and their range is a median 4% of the largest size. They agree on the order of the charges' volumes.", "series_in_HSE06": {"hydrostatic_pressure": {"volume_change_%": [-1.5, 0.0, 1.5], "pressure_GPa": [3.38, 0.0, -3.06], "band_gap_eV": [5.668, 5.627, 5.598], "charge_+1": {"change_in_formation_energy_meV": [342, 0, -346], "the_same_at_the_conduction_band_meV": [384, 0, -374], "mean_distance_from_La_to_its_6_nearest_O_Å": [2.378, 2.39, 2.403], "mean_distance_from_C_to_its_2_nearest_O_Å": [1.475, 1.475, 1.475]}, "charge_-1": {"change_in_formation_energy_meV": [346, 0, -328], "mean_distance_from_La_to_its_6_nearest_O_Å": [2.397, 2.409, 2.423], "mean_distance_from_C_to_its_1_nearest_O_Å": [1.53, 1.534, 1.538]}, "charge_-3": {"change_in_formation_energy_meV": [517, 0, -486], "mean_distance_from_C_to_its_2_nearest_Zr_Å": [2.08, 2.089, 2.098], "mean_distance_from_La_to_its_6_nearest_O_Å": [2.368, 2.38, 2.394]}, "(+1/-1)_above_the_valence_band_eV": [3.225, 3.223, 3.232], "(-1/-3)_between_different_centres_above_the_valence_band_eV": [3.842, 3.757, 3.678]}, "biaxial_strain_on_(0 0 1)": {"strain_%": [-2.0, -1.0, 0.0, 1.0, 2.0], "stress_GPa": [-10.21, -4.89, 0.0, 4.36, 8.01], "volume_change_per_unit_strain": 1.42, "band_gap_eV": [5.648, 5.638, 5.627, 5.625, 5.643], "rise_of_the_valence_top_beyond_its_mean_slope_meV": [0, -1, 0, -4, -19], "charge_+1": {"change_in_formation_energy_meV": [821, 415, 0, -417, -823], "the_same_at_the_conduction_band_meV": [842, 426, 0, -419, -807], "mean_distance_from_La_to_its_6_nearest_O_Å": [2.372, 2.381, 2.39, 2.401, 2.413], "mean_distance_from_C_to_its_2_nearest_O_Å": [1.475, 1.475, 1.475, 1.475, 1.475]}, "charge_-1": {"change_in_formation_energy_meV": [397, 202, 0, -194, -362], "mean_distance_from_La_to_its_6_nearest_O_Å": [2.391, 2.399, 2.409, 2.421, 2.433], "mean_distance_from_C_to_its_1_nearest_O_Å": [1.517, 1.526, 1.534, 1.541, 1.547]}, "charge_-3": {"change_in_formation_energy_meV": [838, 424, 0, -407, -772], "mean_distance_from_C_to_its_2_nearest_Zr_Å": [2.073, 2.081, 2.089, 2.098, 2.107], "mean_distance_from_La_to_its_6_nearest_O_Å": [2.362, 2.371, 2.38, 2.391, 2.403]}, "(+1/-1)_above_the_valence_band_eV": [3.011, 3.117, 3.223, 3.335, 3.454], "(-1/-3)_between_different_centres_above_the_valence_band_eV": [3.978, 3.868, 3.757, 3.651, 3.552]}, "uniaxial_stress_along_[1 0 0]": {"strain_%": [-1.0, 0.0, 1.0], "stress_GPa": [-3.24, 0.0, 2.98], "volume_change_per_unit_strain": 0.55, "band_gap_eV": [5.607, 5.627, 5.648], "charge_+1": {"change_in_formation_energy_meV": [251, 0, -252], "the_same_at_the_conduction_band_meV": [231, 0, -231], "mean_distance_from_La_to_its_6_nearest_O_Å": [2.387, 2.39, 2.395], "mean_distance_from_C_to_its_2_nearest_O_Å": [1.478, 1.475, 1.472]}, "charge_-1": {"change_in_formation_energy_meV": [88, 0, -82], "mean_distance_from_La_to_its_6_nearest_O_Å": [2.406, 2.409, 2.413], "mean_distance_from_C_to_its_1_nearest_O_Å": [1.534, 1.534, 1.535]}, "charge_-3": {"change_in_formation_energy_meV": [52, 0, -51], "mean_distance_from_C_to_its_2_nearest_Zr_Å": [2.083, 2.089, 2.095], "mean_distance_from_La_to_its_6_nearest_O_Å": [2.376, 2.38, 2.385]}, "(+1/-1)_above_the_valence_band_eV": [3.142, 3.223, 3.308], "(-1/-3)_between_different_centres_above_the_valence_band_eV": [3.74, 3.757, 3.773]}}, "run_times": ["HSE06 relaxation and search for lower states of the perfect supercell, in the DFT code (144 atoms): 38 s on one H100.", "HSE06 relaxation and search for lower states, in the DFT code, 3 runs (144 atoms): 43 to 44 s each on one H100.", "HSE06 relaxations and searches for lower states under strain of the perfect supercell, in the DFT code, 2 runs (144 atoms): 71 to 140 s each on one H200.", "HSE06 relaxations and searches for lower states under strain of the perfect supercell, in the DFT code (144 atoms): 72 s on one H100.", "HSE06 relaxations and searches for lower states under strain, in the DFT code, 3 runs (144 atoms): 273 to 280 s each on one H100.", "DD-r²SCAN relaxation and search for lower states of the perfect supercell, in the DFT code (144 atoms): 51 s on one H100.", "DD-r²SCAN relaxation and search for lower states, in the DFT code, 3 runs (144 atoms): 53 to 75 s each on one H100.", "r²SCAN relaxation and search for lower states of the perfect supercell, in the DFT code (144 atoms): 185 s on 8 vCPUs (AMD EPYC).", "r²SCAN relaxation and search for lower states, in the DFT code, 3 runs (144 atoms): 381 to 953 s each on 8 vCPUs (AMD EPYC 9755, Intel Xeon)."]}